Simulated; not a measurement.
{"series": "Ordered monolayers: R = butyl; bare wurtzite ZnO(10-10); 4.47 molecules per nm²", "what_changes": "the head", "about": "These values are gathered from the members' own records, and the series may have further members that aren't given here. A pair of members is compared in the methods that have both. The methods disagree on it if two put it in opposite orders, each by more than any stated margin, and it's otherwise too close to tell if one is within that margin. Signs are counted likewise. A percentage is null where the mean size is within the margin. Agreement between methods doesn't show that they're right.", "quantities": [{"quantity": "the energy of the equation, per molecule, in eV", "methods_and_checks": ["Plane-wave PAW DFT in VASP 6.6.1, at 0 K with no vibrations. rev-vdW-DF2 relaxed the structures, and r²SCAN+rVV10, optB88-vdW and BEEF-vdW are single points on those. These calculations missed our marks against measured monolayers, as their changes of work function are off by 69 to 87%, mostly too negative, and their energies are unchecked. A second, harder search of 55 random layers found a packing over 0.1 eV lower for 3 of them, by up to 0.3 eV (16%). It moved their changes of work function, which depend strongly on the packing, by about 0.14 eV (12%) on average, and by up to 1.6 eV."], "members": [{"member": "R–COOH → RCOO* + H*", "rev-vdW-DF2": -2.21, "r²SCAN+rVV10": -2.39, "optB88-vdW": -2.47, "BEEF-vdW": -2.0}, {"member": "R–NH₂ → RNH₂*", "rev-vdW-DF2": -1.53, "r²SCAN+rVV10": -1.66, "optB88-vdW": -1.73, "BEEF-vdW": -1.17}, {"member": "R–OH → RO* + H*", "note": "Protons moved as it relaxed. In each cell the molecules have given 1 to the face, where by the equation they give 3. The values are of the relaxed structure.", "rev-vdW-DF2": -1.6, "r²SCAN+rVV10": -1.73, "optB88-vdW": -1.81, "BEEF-vdW": -1.29}, {"member": "R–SH → RS* + H*", "rev-vdW-DF2": -2.01, "r²SCAN+rVV10": -2.17, "optB88-vdW": -2.2, "BEEF-vdW": -1.76}], "agreement": {"margin": 0.1, "all methods": {"on_each_member's_sign": {"agree": 4, "disagree": 0}, "on_each_pair's_order": {"agree": 5, "disagree": 0, "too_close_to_tell": 1}}, "r²SCAN+rVV10 against rev-vdW-DF2": {"on_each_member's_sign": {"agree": 4, "disagree": 0}, "on_each_pair's_order": {"agree": 5, "disagree": 0, "too_close_to_tell": 1}, "mean_difference": -0.15, "mean_absolute_difference_as_percent_of_the_mean_size": 8.2, "mean_absolute_difference_in_changes_between_members_as_percent_of_their_mean_size": 7.3}, "optB88-vdW against rev-vdW-DF2": {"on_each_member's_sign": {"agree": 4, "disagree": 0}, "on_each_pair's_order": {"agree": 5, "disagree": 0, "too_close_to_tell": 1}, "mean_difference": -0.215, "mean_absolute_difference_as_percent_of_the_mean_size": 11.7, "mean_absolute_difference_in_changes_between_members_as_percent_of_their_mean_size": 9.0}, "BEEF-vdW against rev-vdW-DF2": {"on_each_member's_sign": {"agree": 4, "disagree": 0}, "on_each_pair's_order": {"agree": 5, "disagree": 0, "too_close_to_tell": 1}, "mean_difference": 0.282, "mean_absolute_difference_as_percent_of_the_mean_size": 15.4, "mean_absolute_difference_in_changes_between_members_as_percent_of_their_mean_size": 20.8}}}, {"quantity": "the change of work function, in eV", "methods_and_checks": ["Plane-wave PAW DFT in VASP 6.6.1, at 0 K with no vibrations. rev-vdW-DF2 relaxed the structures, and r²SCAN+rVV10, optB88-vdW and BEEF-vdW are single points on those. These calculations missed our marks against measured monolayers, as their changes of work function are off by 69 to 87%, mostly too negative, and their energies are unchecked. A second, harder search of 55 random layers found a packing over 0.1 eV lower for 3 of them, by up to 0.3 eV (16%). It moved their changes of work function, which depend strongly on the packing, by about 0.14 eV (12%) on average, and by up to 1.6 eV."], "members": [{"member": "R–COOH → RCOO* + H*", "rev-vdW-DF2": -0.62, "r²SCAN+rVV10": -0.54, "optB88-vdW": -0.61, "BEEF-vdW": -0.47}, {"member": "R–NH₂ → RNH₂*", "rev-vdW-DF2": -2.6, "r²SCAN+rVV10": -2.59, "optB88-vdW": -2.6, "BEEF-vdW": -2.57}, {"member": "R–OH → RO* + H*", "note": "Protons moved as it relaxed. In each cell the molecules have given 1 to the face, where by the equation they give 3. The values are of the relaxed structure.", "rev-vdW-DF2": -1.22, "r²SCAN+rVV10": -1.18, "optB88-vdW": -1.23, "BEEF-vdW": -1.16}, {"member": "R–SH → RS* + H*", "rev-vdW-DF2": -0.73, "r²SCAN+rVV10": -0.63, "optB88-vdW": -0.71, "BEEF-vdW": -0.58}], "agreement": {"margin": 0.3, "all methods": {"on_each_member's_sign": {"agree": 4, "disagree": 0}, "on_each_pair's_order": {"agree": 5, "disagree": 0, "too_close_to_tell": 1}}, "r²SCAN+rVV10 against rev-vdW-DF2": {"on_each_member's_sign": {"agree": 4, "disagree": 0}, "on_each_pair's_order": {"agree": 5, "disagree": 0, "too_close_to_tell": 1}, "mean_difference": 0.0575, "mean_absolute_difference_as_percent_of_the_mean_size": 4.4, "mean_absolute_difference_in_changes_between_members_as_percent_of_their_mean_size": 4.8}, "optB88-vdW against rev-vdW-DF2": {"on_each_member's_sign": {"agree": 4, "disagree": 0}, "on_each_pair's_order": {"agree": 5, "disagree": 0, "too_close_to_tell": 1}, "mean_difference": 0.005, "mean_absolute_difference_as_percent_of_the_mean_size": 0.8, "mean_absolute_difference_in_changes_between_members_as_percent_of_their_mean_size": 1.6}, "BEEF-vdW against rev-vdW-DF2": {"on_each_member's_sign": {"agree": 4, "disagree": 0}, "on_each_pair's_order": {"agree": 5, "disagree": 0, "too_close_to_tell": 1}, "mean_difference": 0.0975, "mean_absolute_difference_as_percent_of_the_mean_size": 7.5, "mean_absolute_difference_in_changes_between_members_as_percent_of_their_mean_size": 7.0}}}]}